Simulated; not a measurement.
{"material": "C2/m HgCdO₂(11-1) on C2/m MgMoO₄(010)", "family": "junctions of semiconductors and insulators", "design": {"substrate": "MgMoO4", "film": "HgCdO2", "fit": 1}, "method": "One abrupt interface between two stoichiometric slabs in vacuum, at 0 K, with the film strained to the substrate. Indices are on the axes of each space group's standard setting. Each crystal was relaxed beforehand in r²SCAN+rVV10 in VASP. The learned potential PET-MAD ranked its faces and endings, and with D3 chose the arrangement, and but for magnetic metals and some other magnets set the film's thinning and inner displacements and each slab's far face, which DFT holds as they are. r²SCAN+rVV10 in our DFT code (PAW, 480 eV, dipole correction) relaxed up to 6 Å on each side of the interface, and the same atoms of each slab alone, for up to three pairs of endings. The values are those of the pair with the highest work of separation less the cost of its two cuts, which is the potential's less what the bare slabs gain in DFT. Band edges are those of the unstrained bulk crystals in HSE06, plus any spin–orbit shift from r²SCAN in VASP, lined up by the atoms' potentials in each slab's middle, and followed to the interface along any field there.", "check_against_measurements": {"summary": "The valence offsets were compared with published measurements on 103 pairs, whatever face was measured, and the conduction offsets on 40, many of them derived from measured gaps. They were 0.91 and 0.93 eV off (root mean square). Half of the valence offsets were within 0.38 eV, but 19 missed by over 1 eV, and the worst by 3.9 eV. Sorted afterwards, those with a face that is said to be made neutral by a partly filled plane, or with a warning of a field, did no better than predicting no change, and those with a gap of over 6 eV were about 1.2 eV off. The work and the dipole are unchecked. About a fifth of the library was added after this comparison: most of its magnets, ordered alloys and semimetals, every crystal of over 24 atoms, and those with Pr, Nd or a noble gas.", "properties": {"valence offset": {"bar": "missed, with a mean error in a change of 0.92 eV, against a bar of 0.35 and 1.76 for predicting no change", "least_change_taken_as_resolved": "0.95 eV"}, "conduction offset": {"bar": "missed, with a mean error in a change of 0.70 eV, against a bar of 0.35 and 1.42 for predicting no change", "least_change_taken_as_resolved": "0.95 eV"}}}, "known_limit": "Our DFT code often warns that a k-mesh, which is shifted off Γ, lacks the crystal's symmetry. For 107 bulk crystals with that warning, the HSE06 gaps were within 0.1 eV of VASP's. Its effect on the slabs is untested.", "warnings": ["Nothing tests how far the two crystals would react in time, or whether this interface could be grown. Other faces, endings or oxygen contents can give very different values."], "caution": "Some of these results are doubtful; see the notes after them.", "substrate": {"formula": "MgMoO4", "space_group": "C2/m", "lattice_lengths_A": [10.24, 9.211, 7.018], "face": "(010)", "cells_in_the_ending": 1, "outer_planes_before_relaxing": "MgO₂, Mo at 0.9 Å, O₄ at 1.8 Å (the cut goes through a plane of MgO₆, and leaves it partly filled, with MgO₂)", "on_the_relaxed_bare_face": "each element's outermost atom lies at a depth of 0.0 Å for O, 0.5 Å for Mg and 0.9 Å for Mo", "hse06_gap_eV": 5.12, "r2scan_rvv10_gap_without_spin_orbit_coupling_eV": 4.03, "spin_orbit_coupling_included": true, "bare_ionisation_energy_eV": 7.98, "bare_electron_affinity_eV": 2.87}, "film": {"formula": "HgCdO2", "space_group": "C2/m", "lattice_lengths_A": [6.019, 3.463, 6.466], "face": "(11-1)", "cells_in_the_ending": 1, "outer_planes_before_relaxing": "O, HgCd at 0.6 Å, O at 1.1 Å, O at 2.8 Å", "on_the_relaxed_bare_face": "each element's outermost atom lies at a depth of 0.0 Å for O, 0.4 Å for Hg and 0.5 Å for Cd", "note": "The lattice lengths are the unstrained crystal's, and the bare levels the strained film's.", "hse06_gap_eV": 1.85, "r2scan_rvv10_gap_without_spin_orbit_coupling_eV": 0.79, "spin_orbit_coupling_included": true, "bare_ionisation_energy_eV": 6.3, "bare_electron_affinity_eV": 4.45}, "fit": "3 cells of HgCdO₂(11-1) on 1 of MgMoO₄(010), with [011] along [001], in 68.6 Å² and 192 atoms; the film is strained by +4.0% and −4.6% in the plane and +1.1% along its normal", "values": {"valence_offset_eV": 1.43, "conduction_offset_eV": -1.84, "work_of_separation_J_per_m2": 0.48, "shortest_distance_across_A": 2.03, "interface_dipole_eV": -0.25, "alignment": "straddling (type I), with the lower conduction edge in HgCdO₂ and the higher valence edge in HgCdO₂"}, "standard_errors": {}, "definitions": {"valence_offset_eV": "The film's valence edge less the substrate's.", "conduction_offset_eV": "The film's conduction edge less the substrate's.", "work_of_separation_J_per_m2": "The energy to part the interface into two relaxed slabs, with the film still strained.", "shortest_distance_across_A": "The shortest distance between an atom of the substrate and one of the film.", "interface_dipole_eV": "How far joining raises the film's levels against the substrate's, from where a common vacuum level puts them."}, "search": ["the learned potential PET-MAD, with D3's dispersion, relaxed 32 placings, and has a work of separation of 0.48 J/m² for this one", "MgMoO₄ ends, before relaxing and in one cell of its face, in MgO₂, Mo at 0.9 Å, O₄ at 1.8 Å (the cut goes through a plane of MgO₆, and leaves it partly filled, with MgO₂)", "HgCdO₂ ends, before relaxing and in one cell of its face, in O, HgCd at 0.6 Å, O at 1.1 Å, O at 2.8 Å"], "other_endings": [], "bonding": "shortest distance across 2.03 Å (O–Mg, the film's atom first); contacts within 1.17 times their covalent radii and 0.7 Å of both atoms' shortest: O–Mg 1.5 per nm² at 2.03 Å, Cd–O 1.5 per nm² at 2.39 Å", "structure": {"cell_A": [[7.018, 0.0, 0.0], [-3.059, 9.773, 0.0], [0.0, 0.0, 56.0]], "symbols": "O O Mg Mo O O O O Mg Mg Mo Mo O O O O O O O O O O Mg Mo Mo Mg O O O O O O Mg Mg Mo Mo O O O O O O O O O O Mg Mo Mo Mg O O O O O O Mg Mg Mo Mo O O O O O O O O O O Mg Mo Mo Mg O O O O O O Mg Mg Mo Mo O O O O O O O O Mo Mg O O O Hg Cd O O Hg Cd O O Hg Cd O O Hg Cd O O Hg Cd O O Hg Cd O O Hg Cd O O Hg Cd O O Hg Cd O O Hg Cd O O Hg Cd O O Hg Cd O O Hg Cd O O Hg Cd O O Hg Cd O O Hg Cd O O Hg Cd O O Hg Cd O O Hg Cd O O Hg Cd O O Hg Cd O O Hg Cd O O Hg Cd O O Hg Cd O", "substrate_atoms": 96, "positions_from_the_learned_potential_A": [[2.0, 9.72, 6.54], [1.97, 0.05, 6.54], [-3.06, 9.77, 7.08], [3.51, 0.0, 7.45], [4.07, 8.33, 8.37], [-0.11, 1.43, 8.37], [0.39, 8.32, 8.44], [3.57, 1.46, 8.44], [3.59, 2.84, 9.91], [0.37, 6.93, 9.91], [0.01, 2.34, 9.86], [3.95, 7.43, 9.86], [5.6, 3.45, 9.93], [-1.64, 6.33, 9.93], [1.59, 3.13, 9.86], [2.38, 6.63, 9.87], [3.88, 1.37, 11.18], [0.07, 8.39, 11.19], [3.5, 4.46, 11.23], [0.46, 5.31, 11.22], [-0.09, 1.33, 11.26], [4.05, 8.45, 11.26], [-1.53, 4.88, 11.44], [1.98, 4.89, 12.11], [0.45, 9.77, 12.17], [7.02, 0.0, 12.78], [5.69, 3.59, 13.0], [-1.73, 6.19, 13.0], [1.99, 0.41, 13.03], [1.97, 9.36, 13.03], [1.64, 3.49, 13.11], [2.32, 6.28, 13.11], [2.07, 7.81, 14.44], [1.88, 1.96, 14.44], [-1.56, 7.14, 14.44], [5.52, 2.64, 14.44], [4.12, 8.4, 14.44], [-0.16, 1.37, 14.44], [0.06, 7.82, 14.44], [3.9, 1.95, 14.44], [2.32, 6.28, 15.77], [1.64, 3.49, 15.77], [1.97, 9.36, 15.84], [1.99, 0.41, 15.84], [-1.75, 6.19, 15.88], [5.71, 3.58, 15.88], [0.0, 0.0, 16.08], [3.51, 0.0, 16.73], [1.98, 4.89, 16.75], [-1.53, 4.89, 17.4], [4.18, 8.46, 17.59], [-0.22, 1.31, 17.59], [0.47, 5.3, 17.64], [3.49, 4.47, 17.64], [0.11, 8.38, 17.71], [3.85, 1.4, 17.71], [3.6, 2.92, 19.04], [0.36, 6.85, 19.04], [-0.04, 2.25, 19.04], [4.0, 7.52, 19.04], [5.65, 3.52, 19.04], [-1.69, 6.26, 19.04], [1.59, 2.94, 19.04], [2.37, 6.84, 19.04], [3.82, 1.39, 20.41], [0.14, 8.39, 20.42], [3.51, 4.47, 20.4], [0.46, 5.27, 20.39], [-0.21, 1.31, 20.48], [4.17, 8.48, 20.47], [-1.53, 4.88, 20.72], [1.99, 4.91, 21.25], [3.51, 0.0, 21.42], [0.0, 0.01, 22.05], [5.57, 3.6, 22.28], [-1.6, 6.22, 22.23], [1.98, 0.42, 22.29], [1.98, 9.39, 22.29], [1.65, 3.58, 22.31], [2.36, 6.34, 22.15], [2.08, 7.75, 23.5], [1.88, 2.04, 23.53], [-1.51, 7.21, 23.66], [5.48, 2.58, 23.68], [4.09, 8.32, 23.57], [-0.13, 1.46, 23.56], [0.07, 8.01, 23.63], [3.9, 1.79, 23.65], [2.11, 6.29, 24.83], [1.8, 3.35, 25.02], [-1.63, 6.26, 25.13], [5.62, 3.48, 25.18], [1.97, 4.88, 25.87], [-1.51, 4.89, 26.59], [0.53, 5.11, 26.89], [3.44, 4.79, 26.84], [2.28, 5.56, 49.46], [-1.81, 7.76, 49.05], [0.46, 4.44, 48.94], [-0.21, 6.67, 48.6], [0.69, 4.37, 46.68], [2.24, 3.27, 46.17], [0.05, 6.53, 46.26], [5.12, 5.44, 45.66], [0.45, 6.3, 44.02], [2.03, 5.33, 43.38], [-1.48, 5.33, 43.38], [-2.09, 7.62, 42.75], [-1.08, 5.12, 41.16], [0.5, 4.15, 40.52], [-1.69, 7.41, 40.52], [2.08, 3.18, 39.89], [-1.29, 7.2, 38.29], [0.29, 6.23, 37.66], [2.48, 2.97, 37.66], [1.87, 5.26, 37.02], [4.2, 6.02, 35.43], [-1.24, 5.05, 34.8], [2.27, 5.05, 34.8], [0.34, 4.08, 34.16], [2.7, 4.95, 32.53], [-1.44, 7.1, 31.98], [0.75, 3.85, 31.93], [0.09, 6.0, 31.42], [1.07, 3.66, 29.62], [3.96, 5.9, 29.2], [0.44, 5.91, 29.16], [-0.13, 8.07, 28.69], [3.6, 8.82, 49.46], [2.57, 1.24, 49.05], [1.78, 7.7, 48.94], [4.17, 0.16, 48.6], [2.01, 7.62, 46.68], [3.56, 6.53, 46.17], [4.43, 0.02, 46.26], [-0.58, 8.69, 45.66], [1.77, 9.56, 44.02], [3.35, 8.59, 43.38], [-0.16, 8.59, 43.38], [2.29, 1.1, 42.75], [0.24, 8.38, 41.16], [1.82, 7.41, 40.52], [2.69, 0.9, 40.52], [3.4, 6.44, 39.89], [3.09, 0.68, 38.29], [1.61, 9.49, 37.66], [3.8, 6.23, 37.66], [3.19, 8.51, 37.02], [-1.5, 9.28, 35.43], [0.08, 8.3, 34.8], [3.59, 8.31, 34.8], [1.66, 7.33, 34.16], [4.03, 8.19, 32.53], [2.93, 0.6, 32.01], [2.05, 7.11, 31.94], [1.42, 9.28, 31.48], [2.39, 7.0, 29.66], [-1.73, 9.13, 29.12], [1.67, 9.21, 29.23], [4.29, 1.58, 28.65], [0.96, 2.3, 49.46], [3.89, 4.5, 49.05], [6.16, 1.18, 48.94], [5.49, 3.41, 48.6], [6.39, 1.11, 46.68], [0.92, 0.01, 46.17], [5.75, 3.28, 46.26], [3.8, 2.18, 45.66], [-0.87, 3.05, 44.02], [0.71, 2.08, 43.38], [4.22, 2.08, 43.38], [3.61, 4.36, 42.75], [4.62, 1.87, 41.16], [6.2, 0.89, 40.52], [4.01, 4.15, 40.52], [-2.3, 9.7, 39.89], [4.41, 3.94, 38.29], [5.99, 2.97, 37.66], [-1.9, 9.49, 37.66], [0.55, 2.0, 37.02], [2.88, 2.76, 35.43], [4.46, 1.79, 34.8], [0.95, 1.79, 34.8], [6.04, 0.82, 34.16], [1.37, 1.68, 32.52], [4.25, 3.85, 32.0], [6.45, 0.58, 31.93], [5.8, 2.76, 31.48], [6.74, 0.43, 29.59], [2.68, 2.62, 29.11], [6.11, 2.65, 29.24], [-1.48, 4.83, 28.61]], "relaxed_positions_A": [[2.0, 9.72, 6.54], [1.97, 0.05, 6.54], [-3.06, 9.77, 7.08], [3.51, 0.0, 7.45], [4.07, 8.33, 8.37], [-0.11, 1.43, 8.37], [0.39, 8.32, 8.44], [3.57, 1.46, 8.44], [3.59, 2.84, 9.91], [0.37, 6.93, 9.91], [0.01, 2.34, 9.86], [3.95, 7.43, 9.86], [5.6, 3.45, 9.93], [-1.64, 6.33, 9.93], [1.59, 3.13, 9.86], [2.38, 6.63, 9.87], [3.88, 1.37, 11.18], [0.07, 8.39, 11.19], [3.5, 4.46, 11.23], [0.46, 5.31, 11.22], [-0.09, 1.33, 11.26], [4.05, 8.45, 11.26], [-1.53, 4.88, 11.44], [1.98, 4.89, 12.11], [0.45, 9.77, 12.17], [7.02, 0.0, 12.78], [5.69, 3.59, 13.0], [-1.73, 6.19, 13.0], [1.99, 0.41, 13.03], [1.97, 9.36, 13.03], [1.64, 3.49, 13.11], [2.32, 6.28, 13.11], [2.07, 7.81, 14.44], [1.88, 1.96, 14.44], [-1.56, 7.14, 14.44], [5.52, 2.64, 14.44], [4.12, 8.4, 14.44], [-0.16, 1.37, 14.44], [0.06, 7.82, 14.44], [3.9, 1.95, 14.44], [2.32, 6.28, 15.77], [1.64, 3.49, 15.77], [1.97, 9.36, 15.84], [1.99, 0.41, 15.84], [-1.75, 6.19, 15.88], [5.71, 3.58, 15.88], [0.0, 0.0, 16.08], [3.51, 0.0, 16.73], [1.98, 4.89, 16.75], [-1.53, 4.89, 17.4], [4.18, 8.46, 17.59], [-0.22, 1.31, 17.59], [0.47, 5.3, 17.64], [3.49, 4.47, 17.64], [0.11, 8.38, 17.71], [3.85, 1.4, 17.71], [3.6, 2.92, 19.04], [0.36, 6.85, 19.04], [-0.04, 2.25, 19.04], [4.0, 7.52, 19.04], [5.65, 3.52, 19.04], [-1.69, 6.26, 19.04], [1.59, 2.94, 19.04], [2.37, 6.84, 19.04], [3.83, 1.39, 20.42], [0.14, 8.39, 20.43], [3.51, 4.46, 20.41], [0.45, 5.28, 20.4], [-0.22, 1.32, 20.49], [4.18, 8.47, 20.48], [-1.53, 4.88, 20.73], [1.99, 4.92, 21.25], [3.51, 0.01, 21.43], [0.01, 0.01, 22.05], [5.59, 3.59, 22.28], [-1.62, 6.22, 22.24], [1.98, 0.43, 22.29], [1.99, 9.39, 22.3], [1.65, 3.6, 22.33], [2.37, 6.35, 22.14], [2.08, 7.75, 23.5], [1.88, 2.05, 23.54], [-1.51, 7.21, 23.67], [5.49, 2.58, 23.69], [4.09, 8.33, 23.58], [-0.12, 1.46, 23.57], [0.07, 8.02, 23.62], [3.9, 1.79, 23.64], [2.11, 6.26, 24.82], [1.81, 3.33, 25.05], [-1.63, 6.29, 25.15], [5.63, 3.47, 25.19], [1.97, 4.87, 25.88], [-1.51, 4.89, 26.58], [0.54, 5.12, 26.9], [3.45, 4.81, 26.85], [2.26, 5.57, 49.46], [-1.84, 7.77, 49.04], [0.44, 4.45, 48.93], [-0.24, 6.68, 48.59], [0.66, 4.38, 46.67], [2.22, 3.28, 46.16], [0.02, 6.54, 46.25], [5.09, 5.45, 45.65], [0.42, 6.32, 44.01], [2.0, 5.34, 43.38], [-1.51, 5.34, 43.38], [-2.12, 7.63, 42.74], [-1.11, 5.13, 41.15], [0.47, 4.16, 40.51], [-1.72, 7.42, 40.51], [2.05, 3.19, 39.88], [-1.32, 7.21, 38.29], [0.26, 6.24, 37.65], [2.45, 2.98, 37.65], [1.84, 5.27, 37.02], [4.17, 6.03, 35.42], [-1.27, 5.06, 34.79], [2.24, 5.06, 34.79], [0.31, 4.09, 34.15], [2.69, 4.96, 32.52], [-1.45, 7.1, 31.96], [0.74, 3.85, 31.93], [0.09, 6.0, 31.41], [1.07, 3.66, 29.62], [3.96, 5.89, 29.2], [0.45, 5.91, 29.16], [-0.12, 8.06, 28.66], [3.58, 8.83, 49.46], [2.54, 1.25, 49.04], [1.75, 7.71, 48.93], [4.14, 0.17, 48.59], [1.98, 7.63, 46.67], [3.54, 6.54, 46.16], [4.4, 0.03, 46.25], [-0.61, 8.7, 45.65], [1.74, 9.57, 44.01], [3.32, 8.6, 43.38], [-0.19, 8.6, 43.38], [2.26, 1.12, 42.74], [0.21, 8.39, 41.15], [1.79, 7.42, 40.51], [2.66, 0.91, 40.51], [3.37, 6.45, 39.88], [3.06, 0.7, 38.29], [1.58, 9.5, 37.65], [3.77, 6.24, 37.65], [3.16, 8.53, 37.02], [-1.53, 9.29, 35.42], [0.05, 8.32, 34.79], [3.56, 8.32, 34.79], [1.63, 7.34, 34.15], [4.02, 8.21, 32.53], [2.92, 0.61, 32.0], [2.05, 7.12, 31.94], [1.41, 9.29, 31.47], [2.39, 7.0, 29.66], [-1.72, 9.11, 29.12], [1.68, 9.21, 29.21], [4.3, 1.58, 28.62], [0.94, 2.31, 49.46], [3.86, 4.51, 49.04], [6.13, 1.2, 48.93], [5.46, 3.43, 48.59], [6.36, 1.12, 46.67], [0.9, 0.03, 46.16], [5.72, 3.29, 46.25], [3.77, 2.19, 45.65], [-0.9, 3.06, 44.01], [0.68, 2.09, 43.38], [4.19, 2.09, 43.38], [3.58, 4.37, 42.74], [4.59, 1.88, 41.15], [6.17, 0.9, 40.51], [3.98, 4.16, 40.51], [-2.33, 9.71, 39.88], [4.38, 3.95, 38.29], [5.96, 2.98, 37.65], [-1.93, 9.5, 37.65], [0.52, 2.01, 37.02], [2.85, 2.77, 35.42], [4.43, 1.8, 34.79], [0.92, 1.8, 34.79], [6.01, 0.83, 34.15], [1.36, 1.7, 32.52], [4.24, 3.85, 32.0], [6.45, 0.58, 31.93], [5.79, 2.76, 31.46], [6.75, 0.42, 29.59], [2.68, 2.61, 29.1], [6.12, 2.64, 29.24], [-1.48, 4.82, 28.6]], "largest_force_eV_per_A": 0.037}, "notes_on_the_results": {"warnings": ["MgMoO₄'s bare levels, and so the dipole, are those of its partly filled plane, and may be far from a real surface's. So may the line-up, where the crystals hardly bond."]}, "run_times": ["structure search with the learned potential PET-MAD and D3 (192 atoms): 781 s on 16 vCPUs (AMD EPYC).", "r²SCAN+rVV10 potentials and edges of a bulk crystal in our DFT code, 2 runs (4 to 24 atoms): 4 to 17 s each on 16 vCPUs (AMD EPYC, Intel Xeon).", "HSE06 band edges of a bulk crystal in our DFT code (24 atoms): 19 s on 60 vCPUs (AMD EPYC).", "HSE06 band edges of a bulk crystal in our DFT code (4 atoms): 6 s on 16 vCPUs (AMD EPYC).", "r²SCAN+rVV10 relaxation of a slab in our DFT code, 3 runs (96 to 192 atoms): 112 to 670 s each on 16 vCPUs (AMD EPYC, Intel Xeon).", "r²SCAN+rVV10 single point of a slab in our DFT code, 3 runs (96 to 192 atoms): 38 to 169 s each on 16 vCPUs (AMD EPYC, Intel Xeon)."]}